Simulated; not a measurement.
{"material": "P-3m1 Hf₂N₂S(0001) on Fd-3m Ge(111)", "family": "junctions of semiconductors and insulators", "design": {"substrate": "Ge", "film": "Hf2N2S", "fit": 1}, "method": "One abrupt interface between two stoichiometric slabs in vacuum, at 0 K, with the film strained to the substrate. Indices are on the axes of each space group's standard setting. Each crystal was relaxed beforehand in r²SCAN+rVV10 in VASP. The learned potential PET-MAD ranked its faces and endings, and with D3 chose the arrangement, and but for magnetic metals and some other magnets set the film's thinning and inner displacements and each slab's far face, which DFT holds as they are. r²SCAN+rVV10 in our DFT code (PAW, 480 eV, dipole correction) relaxed up to 6 Å on each side of the interface, and the same atoms of each slab alone, for up to three pairs of endings. The values are those of the pair with the highest work of separation less the cost of its two cuts, which is the potential's less what the bare slabs gain in DFT. Band edges are those of the unstrained bulk crystals in HSE06, plus any spin–orbit shift from r²SCAN in VASP, lined up by the atoms' potentials in each slab's middle, and followed to the interface along any field there.", "check_against_measurements": {"summary": "The valence offsets were compared with published measurements on 103 pairs, whatever face was measured, and the conduction offsets on 40, many of them derived from measured gaps. They were 0.91 and 0.93 eV off (root mean square). Half of the valence offsets were within 0.38 eV, but 19 missed by over 1 eV, and the worst by 3.9 eV. Sorted afterwards, those with a face that is said to be made neutral by a partly filled plane, or with a warning of a field, did no better than predicting no change, and those with a gap of over 6 eV were about 1.2 eV off. The work and the dipole are unchecked. About a fifth of the library was added after this comparison: most of its magnets, ordered alloys and semimetals, every crystal of over 24 atoms, and those with Pr, Nd or a noble gas.", "properties": {"valence offset": {"bar": "missed, with a mean error in a change of 0.92 eV, against a bar of 0.35 and 1.76 for predicting no change", "least_change_taken_as_resolved": "0.95 eV"}, "conduction offset": {"bar": "missed, with a mean error in a change of 0.70 eV, against a bar of 0.35 and 1.42 for predicting no change", "least_change_taken_as_resolved": "0.95 eV"}}}, "known_limit": "Our DFT code often warns that a k-mesh, which is shifted off Γ, lacks the crystal's symmetry. For 107 bulk crystals with that warning, the HSE06 gaps were within 0.1 eV of VASP's. Its effect on the slabs is untested.", "warnings": ["Nothing tests how far the two crystals would react in time, or whether this interface could be grown. Other faces, endings or oxygen contents can give very different values."], "caution": "Some of these results are doubtful; see the notes after them.", "substrate": {"formula": "Ge", "space_group": "Fd-3m", "lattice_lengths_A": [5.658, 5.658, 5.658], "face": "(111)", "cells_in_the_ending": 1, "outer_planes_before_relaxing": "Ge, Ge at 0.8 Å", "hse06_gap_eV": 0.67, "r2scan_rvv10_gap_without_spin_orbit_coupling_eV": 0.44, "spin_orbit_coupling_included": true, "bare_ionisation_energy_eV": 5.1, "bare_electron_affinity_eV": 4.43}, "film": {"formula": "Hf2N2S", "space_group": "P-3m1", "lattice_lengths_A": [3.571, 3.571, 6.394], "face": "(0001)", "cells_in_the_ending": 1, "outer_planes_before_relaxing": "N, Hf at 0.4 Å, S at 2.3 Å", "on_the_relaxed_bare_face": "each element's outermost atom lies at a depth of 0.0 Å for N, 0.6 Å for Hf and 2.5 Å for S", "note": "The lattice lengths are the unstrained crystal's, and the bare levels the strained film's.", "hse06_gap_eV": 1.75, "r2scan_rvv10_gap_without_spin_orbit_coupling_eV": 1.18, "spin_orbit_coupling_included": true, "bare_ionisation_energy_eV": 6.11, "bare_electron_affinity_eV": 4.36}, "fit": "4 cells of Hf₂N₂S(0001) on 3 of Ge(111), with [2-1-10] along [1-21], in 41.6 Å² and 125 atoms; the film is strained by −3.0% and −3.0% in the plane and +2.2% along its normal", "values": {"valence_offset_eV": -1.47, "conduction_offset_eV": -0.39, "work_of_separation_J_per_m2": 0.97, "shortest_distance_across_A": 2.03, "interface_dipole_eV": -0.46, "alignment": "staggered (type II), with the lower conduction edge in Hf₂N₂S and the higher valence edge in Ge"}, "standard_errors": {"valence_offset_eV": 0.2, "conduction_offset_eV": 0.2, "interface_dipole_eV": 0.2}, "definitions": {"valence_offset_eV": "The film's valence edge less the substrate's.", "conduction_offset_eV": "The film's conduction edge less the substrate's.", "work_of_separation_J_per_m2": "The energy to part the interface into two relaxed slabs, with the film still strained.", "shortest_distance_across_A": "The shortest distance between an atom of the substrate and one of the film.", "interface_dipole_eV": "How far joining raises the film's levels against the substrate's, from where a common vacuum level puts them.", "standard_errors": "Rough allowances for tied endings, a field in a slab, charge in r²SCAN's bands or a semimetal's gap on the k-mesh. They aren't statistical, and leave out the method's own error."}, "search": ["the learned potential PET-MAD, with D3's dispersion, relaxed 32 placings, and has a work of separation of 0.90 J/m² for this one", "Ge ends, before relaxing and in one cell of its face, in Ge, Ge at 0.8 Å", "Hf₂N₂S ends, before relaxing and in one cell of its face, in N, Hf at 0.4 Å, S at 2.3 Å", "the far face of Ge, away from the interface, is capped with hydrogen, which the count of atoms includes"], "other_endings": [], "bonding": "shortest distance across 2.03 Å (N–Ge, the film's atom first); contacts within 1.17 times their covalent radii and 0.7 Å of both atoms' shortest: N–Ge 2.4 per nm² at 2.03 Å, Hf–Ge 2.4 per nm² at 2.73 Å", "structure": {"cell_A": [[0.0, 6.93, 0.0], [-6.001, -3.465, 0.0], [0.0, 0.0, 64.0]], "symbols": "Ge Ge Ge Ge Ge Ge Ge Ge Ge Ge Ge Ge Ge Ge H Ge Ge Ge Ge Ge Ge Ge Ge Ge Ge Ge Ge Ge Ge H Ge Ge Ge Ge Ge Ge Ge Ge Ge Ge Ge Ge Ge Ge H N Hf S Hf N N Hf S Hf N N Hf S Hf N N Hf S Hf N N Hf S Hf N N Hf S Hf N N Hf S Hf N N Hf S Hf N N Hf S Hf N N Hf S Hf N N Hf S Hf N N Hf S Hf N N Hf S Hf N N Hf S Hf N N Hf S Hf N N Hf S Hf N", "substrate_atoms": 45, "positions_from_the_learned_potential_A": [[-1.99, 1.16, 9.11], [-3.99, 2.31, 9.89], [-3.99, 2.31, 12.33], [-3.99, 0.0, 13.16], [-4.0, 0.0, 15.6], [-2.0, 1.15, 16.42], [-2.0, 1.15, 18.87], [-4.0, 2.31, 19.69], [-4.0, 2.31, 22.14], [-4.0, 0.0, 22.95], [-3.99, 0.02, 25.41], [-1.97, 1.16, 26.24], [-2.04, 1.21, 28.69], [-4.01, 2.31, 29.6], [-1.99, 1.16, 7.57], [-3.99, 4.62, 9.11], [-5.99, -1.15, 9.89], [-5.99, -1.15, 12.33], [-5.99, 3.47, 13.16], [0.0, 0.0, 15.6], [-4.0, -2.31, 16.42], [-4.0, -2.31, 18.87], [-6.0, -1.15, 19.69], [-6.0, -1.15, 22.14], [0.0, 0.0, 22.95], [-0.0, 6.9, 25.41], [-4.03, -2.29, 26.23], [-4.04, 4.58, 28.68], [-0.01, 2.31, 29.63], [-3.99, 4.62, 7.57], [-5.99, 1.16, 9.11], [-1.99, 5.78, 9.89], [-1.99, 5.78, 12.33], [-1.99, 3.47, 13.16], [-2.0, 3.46, 15.6], [-0.0, 4.62, 16.42], [-0.0, 4.62, 18.87], [-2.0, 5.77, 19.69], [-2.0, 5.77, 22.14], [-2.0, 3.46, 22.95], [-2.03, 3.47, 25.41], [-0.01, 4.58, 26.24], [-5.96, 1.15, 28.69], [-2.01, -1.15, 29.32], [-5.99, 1.16, 7.57], [-3.99, 2.31, 56.43], [-2.99, 0.57, 55.84], [-4.99, 0.57, 53.93], [-3.99, 2.31, 52.02], [-2.99, 0.57, 51.53], [-3.99, 2.31, 49.8], [-2.99, 0.57, 49.31], [-4.99, 0.57, 47.4], [-3.99, 2.31, 45.49], [-2.99, 0.57, 45.0], [-3.99, 2.31, 43.27], [-2.99, 0.57, 42.78], [-4.99, 0.57, 40.87], [-3.99, 2.31, 38.95], [-2.99, 0.57, 38.46], [-3.99, 2.31, 36.73], [-2.99, 0.57, 36.27], [-5.0, 0.56, 34.31], [-4.0, 2.31, 32.33], [-2.97, 0.51, 31.91], [-3.99, -1.16, 56.43], [-2.99, 4.04, 55.84], [-4.99, 4.04, 53.93], [-3.99, -1.16, 52.02], [-2.99, 4.04, 51.53], [-3.99, -1.16, 49.8], [-2.99, 4.04, 49.31], [-4.99, 4.04, 47.4], [-3.99, -1.16, 45.49], [-2.99, 4.04, 45.0], [-3.99, -1.16, 43.27], [-2.99, 4.04, 42.78], [-4.99, 4.04, 40.87], [-3.99, -1.16, 38.95], [-2.99, 4.04, 38.46], [-3.99, -1.16, 36.74], [-2.99, 4.04, 36.27], [-5.0, -2.89, 34.31], [-3.96, -1.16, 32.5], [-2.95, 4.1, 31.91], [-0.99, 4.04, 56.43], [-5.99, -1.16, 55.84], [-1.99, 2.31, 53.93], [-0.99, 4.04, 52.02], [-5.99, -1.16, 51.53], [-0.99, 4.04, 49.8], [-5.99, -1.16, 49.31], [-1.99, 2.31, 47.4], [-0.99, 4.04, 45.49], [-5.99, -1.16, 45.0], [-0.99, 4.04, 43.27], [-5.99, -1.16, 42.78], [-1.99, 2.31, 40.87], [-0.99, 4.04, 38.95], [-5.99, -1.16, 38.46], [-0.99, 4.04, 36.74], [-5.99, -1.16, 36.25], [-1.99, 2.31, 34.31], [-1.01, 4.07, 32.51], [-6.0, -1.16, 31.63], [-0.99, 0.58, 56.43], [-5.99, 2.31, 55.84], [-1.99, 5.77, 53.93], [-0.99, 0.58, 52.02], [-5.99, 2.31, 51.53], [-0.99, 0.57, 49.8], [-5.99, 2.31, 49.31], [-1.99, 5.77, 47.4], [-0.99, 0.58, 45.49], [-5.99, 2.31, 45.0], [-0.99, 0.57, 43.27], [-5.99, 2.31, 42.78], [-1.99, 5.77, 40.87], [-0.99, 0.58, 38.95], [-5.99, 2.31, 38.46], [-0.99, 0.58, 36.74], [-5.99, 2.31, 36.27], [-1.99, 5.77, 34.37], [-1.01, 0.55, 32.5], [-0.06, 5.78, 31.91]], "relaxed_positions_A": [[-1.99, 1.16, 9.11], [-3.99, 2.31, 9.89], [-3.99, 2.31, 12.33], [-3.99, 0.0, 13.16], [-4.0, 0.0, 15.6], [-2.0, 1.15, 16.42], [-2.0, 1.15, 18.87], [-4.0, 2.31, 19.69], [-4.0, 2.31, 22.14], [-4.0, 0.0, 22.95], [-3.99, 0.01, 25.41], [-1.98, 1.16, 26.22], [-2.03, 1.19, 28.68], [-4.0, 2.31, 29.56], [-1.99, 1.16, 7.57], [-3.99, 4.62, 9.11], [-5.99, -1.15, 9.89], [-5.99, -1.15, 12.33], [-5.99, 3.47, 13.16], [0.0, 0.0, 15.6], [-4.0, -2.31, 16.42], [-4.0, -2.31, 18.87], [-6.0, -1.15, 19.69], [-6.0, -1.15, 22.14], [0.0, 0.0, 22.95], [-0.0, 6.91, 25.41], [-4.02, -2.29, 26.22], [-4.01, 4.58, 28.68], [0.0, 2.31, 29.58], [-3.99, 4.62, 7.57], [-5.99, 1.16, 9.11], [-1.99, 5.78, 9.89], [-1.99, 5.78, 12.33], [-1.99, 3.47, 13.16], [-2.0, 3.46, 15.6], [0.0, 4.62, 16.42], [0.0, 4.62, 18.87], [-2.0, 5.77, 19.69], [-2.0, 5.77, 22.14], [-2.0, 3.46, 22.95], [-2.01, 3.47, 25.41], [-0.0, 4.6, 26.22], [-5.96, 1.17, 28.69], [-2.0, -1.15, 29.35], [-5.99, 1.16, 7.57], [-4.0, 2.31, 56.43], [-3.0, 0.57, 55.84], [-4.99, 0.57, 53.93], [-4.0, 2.31, 52.02], [-3.0, 0.58, 51.53], [-4.0, 2.31, 49.79], [-3.0, 0.57, 49.31], [-4.99, 0.57, 47.39], [-4.0, 2.31, 45.48], [-3.0, 0.58, 44.99], [-4.0, 2.31, 43.26], [-3.0, 0.57, 42.77], [-4.99, 0.57, 40.86], [-4.0, 2.31, 38.95], [-3.0, 0.58, 38.46], [-4.0, 2.31, 36.71], [-2.99, 0.57, 36.25], [-5.0, 0.56, 34.29], [-4.0, 2.31, 32.29], [-2.97, 0.51, 31.9], [-4.0, -1.16, 56.43], [-3.0, 4.04, 55.84], [-4.99, 4.04, 53.93], [-4.0, -1.16, 52.02], [-3.0, 4.04, 51.53], [-4.0, -1.16, 49.79], [-3.0, 4.04, 49.31], [-4.99, 4.04, 47.39], [-4.0, -1.16, 45.48], [-3.0, 4.04, 44.99], [-4.0, -1.16, 43.26], [-3.0, 4.04, 42.77], [-4.99, 4.04, 40.86], [-4.0, -1.16, 38.95], [-3.0, 4.04, 38.46], [-4.0, -1.16, 36.72], [-3.0, 4.04, 36.25], [-5.01, -2.88, 34.29], [-3.96, -1.16, 32.46], [-2.95, 4.09, 31.9], [-1.0, 4.04, 56.43], [-6.0, -1.16, 55.84], [-1.99, 2.31, 53.93], [-1.0, 4.04, 52.02], [-6.0, -1.16, 51.53], [-1.0, 4.04, 49.79], [-6.0, -1.16, 49.31], [-1.99, 2.31, 47.39], [-1.0, 4.04, 45.48], [-6.0, -1.16, 44.99], [-1.0, 4.04, 43.26], [-6.0, -1.16, 42.77], [-1.99, 2.31, 40.86], [-1.0, 4.04, 38.95], [-6.0, -1.16, 38.46], [-1.0, 4.04, 36.72], [-6.0, -1.16, 36.24], [-1.98, 2.31, 34.3], [-1.01, 4.07, 32.47], [-6.0, -1.16, 31.61], [-1.0, 0.58, 56.43], [-6.0, 2.31, 55.84], [-1.99, 5.77, 53.93], [-1.0, 0.58, 52.02], [-6.0, 2.31, 51.53], [-1.0, 0.57, 49.79], [-6.0, 2.31, 49.31], [-1.99, 5.77, 47.39], [-1.0, 0.58, 45.48], [-6.0, 2.31, 44.99], [-1.0, 0.57, 43.26], [-6.0, 2.31, 42.77], [-1.99, 5.77, 40.86], [-1.0, 0.58, 38.95], [-6.0, 2.31, 38.46], [-1.0, 0.57, 36.72], [-6.0, 2.31, 36.25], [-2.0, 5.77, 34.34], [-1.02, 0.55, 32.46], [-0.06, 5.78, 31.9]], "largest_force_eV_per_A": 0.013}, "notes_on_the_results": {"warnings": ["Alone, the slab of Ge has states deep in its gap, as a face that isn't fully reconstructed does. Its bare levels, the dipole and the work may therefore be far from a real surface's, and so may the line-up where the crystals hardly bond.", "In the slab of Hf₂N₂S, the elements' potentials have shifted from the bulk's by amounts that differ by 0.30 eV, and their mean places its edges.", "In r²SCAN's narrower gaps the two crystals' bands overlap, so charge that passes between them may make the offsets too small."]}, "run_times": ["structure search with the learned potential PET-MAD and D3 (125 atoms): 136 s on 16 vCPUs (AMD EPYC).", "r²SCAN+rVV10 potentials and edges of a bulk crystal in our DFT code, 2 runs (2 to 5 atoms): 3 to 5 s each on 16 vCPUs (AMD EPYC).", "HSE06 band edges of a bulk crystal in our DFT code, 2 runs (2 to 5 atoms): 4 to 7 s each on 16 vCPUs (AMD EPYC).", "r²SCAN+rVV10 relaxation of a slab in our DFT code, 3 runs (45 to 125 atoms): 101 to 658 s each on 16 vCPUs (AMD EPYC).", "r²SCAN+rVV10 single point of a slab in our DFT code, 3 runs (45 to 125 atoms): 25 to 206 s each on 16 vCPUs (AMD EPYC)."]}